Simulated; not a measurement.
{"formula": "K2LiLuSb2", "space_group": "Ibam", "property": "Bader charges", "method": {"name": "r²SCAN+rVV10, with Bader's analysis of the density", "program": "our DFT code", "known_error": "In our tests on over 100 crystals, our DFT code's and VASP's mean charges of an element differed by 0.01 e in the median, and by about 0.3 e at most, in perchlorates, where our DFT code's match a calculation with all the electrons."}, "notes": ["A Bader charge is not an oxidation state: in a salt it's usually smaller, and in an alloy it also counts how the atoms share the space.", "Our own script averages the atoms' charges, and gives any maximum of the density on a bond between two like atoms of a non-metal or metalloid to those atoms.", "The values leave out spin–orbit coupling.", "The remaining notes are on the crystal's structure and ground state.", "The gap in r²SCAN+rVV10 is typically 20 to 30% too narrow, by our tests."], "values": {"mean_charges_e": {"K": 0.76, "Li": 0.87, "Lu": 1.55, "Sb": -1.97}, "mean_basin_volumes_Å3": {"K": 25.0, "Li": 4.4, "Lu": 18.8, "Sb": 63.4}}, "structure": {"cell": {"a": 7.036, "b": 15.982, "c": 7.116}, "sites": [["K", "8j", 0.2201, 0.1769, 0], ["Li", "4a", 0, 0, 0.25], ["Lu", "4b", 0.5, 0, 0.25], ["Sb", "8j", 0.2452, 0.4006, 0]], "relaxed_in": "r²SCAN+rVV10", "starting_structure": "a guess, made by putting other elements into another crystal's structure, and relaxing or resizing it with learned potentials"}, "ground_state": {"method": "r²SCAN+rVV10", "program": "our DFT code", "energy_above_hull_meV_per_atom": 11, "magnetic_order": "none"}, "notes_on_the_results": {"notes": ["The remaining notes are on the crystal's structure and ground state.", "The crystal lies 11 meV per atom above another structure of this formula, one from our own calculations in space group P-4m2."]}, "run_times": {"this_property": ["Our DFT code, r²SCAN+rVV10 single point with Bader charges (12 atoms, 120 k-points): 41 s on 4 vCPUs (Intel Xeon)."]}}